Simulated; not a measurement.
{"formula": "Sr2Ni2Au", "space_group": "Immm", "property": "Bader charges", "method": {"name": "r²SCAN, with Bader's analysis of the density", "program": "our DFT code", "known_error": "In our tests on over 100 crystals, our DFT code's and VASP's mean charges of an element differed by 0.01 e in the median, and by about 0.3 e at most, in perchlorates, where our DFT code's match a calculation with all the electrons."}, "notes": ["A Bader charge is not an oxidation state: in a salt it's usually smaller, and in an alloy it also counts how the atoms share the space.", "Our own script averages the atoms' charges, and gives any maximum of the density on a bond between two like atoms of a non-metal or metalloid to those atoms.", "Electrons between the atoms, as in an electride, count as an atom's unless the density has a maximum there.", "The values leave out spin–orbit coupling."], "caution": "The crystal's structure or ground state is in some doubt; see the notes after the results.", "values": {"mean_charges_e": {"Sr": 1.27, "Ni": -0.66, "Au": -1.22}, "mean_basin_volumes_Å3": {"Sr": 19.3, "Ni": 20.4, "Au": 29.3}}, "structure": {"cell": {"a": 4.492, "b": 5.276, "c": 9.161}, "sites": [["Sr", "4i", 0, 0, 0.3027], ["Ni", "4g", 0, 0.2627, 0], ["Au", "2b", 0, 0.5, 0.5]], "relaxed_in": "r²SCAN", "starting_structure": "a guess, made by putting other elements into a known structure and scaling its cell"}, "ground_state": {"method": "r²SCAN", "program": "our DFT code", "energy_above_hull_meV_per_atom": 142, "magnetic_order": "ferromagnetic", "kind_of_order_is_decided_in_this_method": false}, "notes_on_the_results": {"notes": ["The remaining notes are on the crystal's structure and ground state.", "The magnetic order is undecided, since the lowest states are too close to rank with confidence. DFT often gives a metal weak moments that the real one lacks, so this one's may not be real."]}, "run_times": {"this_property": ["Our DFT code, r²SCAN single point with Bader charges (5 atoms, 784 k-points, spin-polarised): 1.9 min on 4 vCPUs (AMD EPYC)."]}}